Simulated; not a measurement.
{"formula": "KCmCl4", "space_group": "P-1", "property": "magnetic ordering temperature, exchange couplings and magnons", "method": {"name": "r²SCAN+rVV10 fit to collinear orders' energies, with a classical Monte Carlo", "program": "The DFT code and UppASD 6.0.2", "known_error": "Our tests had too few crystals with such spins to give its error."}, "notes": ["These values belong to the calculated collinear order, which may well not be the real one, and another order would have others.", "The couplings are from the energies of collinear orders, with the relaxed crystal held. 16 runs were made, in cells of up to 24 atoms. The k-meshes have 16 to 36 points.", "The Curie–Weiss temperature is much rougher than an ordering temperature, and can have the wrong sign where couplings compete.", "With the same couplings, quantum spins S would have mean-field and Curie–Weiss temperatures (S + 1)/S times as large as these classical ones.", "The remaining notes are on the crystal's structure and ground state.", "Nearly all the compounds of Cm from which the hull is built are copies of like elements' compounds, so a missing competing phase is likelier than usual.", "The gap of a halide in r²SCAN+rVV10 is typically 25 to 35% too narrow, by our tests.", "With spin–orbit coupling a gap in r²SCAN+rVV10 is usually too narrow, so it needn't be nearer the real one than the gap without.", "r²SCAN+rVV10 can choose the wrong magnetic order, or give one to a crystal that really has none."], "caution": "Some of these results are doubtful; see the notes after them.", "structure": {"cell": {"a": 6.536, "b": 6.811, "c": 7.601, "alpha": 89.51, "beta": 91, "gamma": 80.83}, "sites": [["K", "2i", 0.2221, 0.2095, 0.0416], ["Cm", "2i", 0.2052, 0.7054, 0.4431], ["Cl", "2i", 0.0758, 0.4968, 0.7277], ["Cl", "2i", 0.0984, 0.9919, 0.6998], ["Cl", "2i", 0.3555, 0.7531, 0.1249], ["Cl", "2i", 0.4144, 0.2995, 0.4047]], "relaxed_in": "r²SCAN+rVV10", "starting_structure": "a guess, made by putting other elements into another crystal's structure, with its cell estimated from like compounds, by learned potentials and a fit to DFT's volumes"}, "values": {"neel_temperature_K": null}, "ground_state": {"method": "r²SCAN+rVV10", "program": "dft", "energy_above_hull_meV_per_atom": 28, "magnetic_order": "antiferromagnetic"}, "notes_on_the_results": {"notes": ["Because of the f moments of Cm, none of the figures below is given as a value.", "They are fitted to E = −Σ J e·e over pairs of unit vectors, so a positive J favours parallel spins. There are 7 couplings, out to 7.6 Å, which take in those of longer bonds. Of the couplings, 3 are too small to tell from none, and taken as none. The fit misses the energies by 0.01 meV per spin, where those energies span 3.3 meV per spin. The spins are Cm 7.0 μB, by the orders' net moments. Spin–orbit coupling is left out, and the functional describes the f moments of Cm badly, so what follows may be far from the truth. One of the orders lies 0.16 meV per spin below the calculated order.", "The chief couplings in meV, each with the first atom's number of such neighbours and how their spins lie: Cm–Cm −2.34 (1 at 4.27 Å, opposed), −0.80 (1 at 4.45 Å, opposed), +0.15 (1 at 4.56 Å, opposed), −0.01 (2 at 6.81 Å, parallel).", "All of one atom's couplings add up to: Cm +2.97 meV. In such a sum each counts as positive where it favours this order. In the model, parallel spins lie 3.0 meV per spin above this order, with the structure held.", "Cooled in UppASD, the model ends in a spiral or canted state, 0.17 meV per spin below this order. That gain is 10.3% of the cooled state's energy. In that state the Cm–Cm pairs at 4.56 Å that are opposed in this order have a mean cosine of +1.00, and the Cm–Cm pairs at 6.81 Å that are parallel in this order have a mean cosine of −1.00.", "In a classical Monte Carlo (UppASD) the cooled state orders at 2.2 K, against 13 K in mean field. That state isn't the collinear order that was calculated. In one direction its order has next to no stiffness, since its layers or chains are hardly coupled or since couplings cancel, and a lone layer or chain of such spins never quite orders. So the Monte Carlo's figure is only an estimate: the temperature at which the order spreads across the finite sample that was simulated, or across one of its layers. Whether and where the real crystal orders would depend on its anisotropy and on quantum fluctuations, which are left out. The Curie–Weiss temperature is −12 K for these classical spins."]}, "run_times": {"this_property": ["r²SCAN+rVV10 single point, 16 runs (spin-polarised): from 28 s (12 atoms, 36 k-points) to 79 s (24 atoms, 3×3×3 k-mesh) on 16 vCPUs (Intel Xeon), summing to 13 min.", "UppASD, classical Heisenberg Monte Carlo temperature scan with the model's ground state (2 spins and 5 couplings per cell, supercells of some thousands of spins): 40 s on 16 vCPUs (AMD EPYC).", "Together these used 3.6 vCPU-hours."]}}